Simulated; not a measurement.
{"series": "Adsorption of WF6 on hydroxylated Al₂O₃", "what_changes": "its form and face", "about": "These values are gathered from the members' own records, and the series may have further members that aren't given here. A pair of members is compared in the methods that have both. The methods disagree on it if two put it in opposite orders, each by more than any stated margin, and it's otherwise too close to tell if one is within that margin. Signs are counted likewise. A percentage is null where the mean size is within the margin. Agreement between methods doesn't show that they're right.", "quantities": [{"quantity": "adsorption energy, in eV", "methods_and_checks": ["Plane-wave PAW DFT, with one adsorbate in a periodic slab's cell. A learned potential proposed the poses, r²SCAN+rVV10 relaxed the best, and the other functionals took its lowest structure, which they relaxed again on metals and left as it was elsewhere, so another form may be lower in them. Each value is for the lowest structure found in which the adsorbate stays whole, counted from the clean slab and the free adsorbate, and is negative for binding. A member that reacted in every start, or in effect in its lowest structure, is missing. Reactions weren't searched for and no barrier was calculated, so a member with no remark on a lower product may be only metastable too. Members can also differ in their cell, as each one's coverage shows, and unlike surfaces in their slab's thickness and in how fully they're ended."], "members": [{"member": "hydroxylated α-Al₂O₃(0001), with 15.3 bridging OH per nm²", "note": "0.7 per nm²; W bonded to the surface's O at 1.83 Å, hydrogen-bonded, with 1 O–H bond of the slab opened; its class is unchecked against measurements", "r²SCAN+rVV10": -1.43, "rev-vdW-DF2": -1.19, "RPBE-D3": -0.93, "HSE06-D3": -1.39, "ωB97M-V": -1.35}, {"member": "hydroxylated α-Al₂O₃(1-102), with 4.1 terminal OH and 4.1 bridging OH per nm²", "note": "0.8 per nm²; W bonded to the surface's O at 1.85 Å, with 1 Al–O and 1 O–H bonds of the slab opened; counted from a metastable form of the clean slab; its class is unchecked against measurements", "r²SCAN+rVV10": -2.76, "rev-vdW-DF2": -2.1, "RPBE-D3": -1.78, "HSE06-D3": -2.57, "ωB97M-V": -2.68}, {"member": "amorphous Al₂O₃ with 7.2 OH per nm²", "note": "0.9 per nm²; W bonded to the surface's O at 1.77 Å, hydrogen-bonded, with 1 Al–O and 2 O–H bonds of the slab opened, reaching below the outermost atoms; counted from a metastable form of the clean slab; its class is unchecked against measurements", "r²SCAN+rVV10": -1.97, "rev-vdW-DF2": -1.42, "RPBE-D3": -1.11, "HSE06-D3": -1.86, "ωB97M-V": -2.02}], "agreement": {"margin": 0.05, "all methods": {"on_each_member's_sign": {"agree": 3, "disagree": 0}, "on_each_pair's_order": {"agree": 3, "disagree": 0}}, "rev-vdW-DF2 against r²SCAN+rVV10": {"on_each_member's_sign": {"agree": 3, "disagree": 0}, "on_each_pair's_order": {"agree": 3, "disagree": 0}, "mean_difference": 0.483, "mean_absolute_difference_as_percent_of_the_mean_size": 23.5, "mean_absolute_difference_in_changes_between_members_as_percent_of_their_mean_size": 31.6}, "RPBE-D3 against r²SCAN+rVV10": {"on_each_member's_sign": {"agree": 3, "disagree": 0}, "on_each_pair's_order": {"agree": 3, "disagree": 0}, "mean_difference": 0.78, "mean_absolute_difference_as_percent_of_the_mean_size": 38.0, "mean_absolute_difference_in_changes_between_members_as_percent_of_their_mean_size": 36.1}, "HSE06-D3 against r²SCAN+rVV10": {"on_each_member's_sign": {"agree": 3, "disagree": 0}, "on_each_pair's_order": {"agree": 3, "disagree": 0}, "mean_difference": 0.113, "mean_absolute_difference_as_percent_of_the_mean_size": 5.5, "mean_absolute_difference_in_changes_between_members_as_percent_of_their_mean_size": 11.3}, "ωB97M-V against r²SCAN+rVV10": {"on_each_member's_sign": {"agree": 3, "disagree": 0}, "on_each_pair's_order": {"agree": 3, "disagree": 0}, "mean_difference": 0.0367, "mean_absolute_difference_as_percent_of_the_mean_size": 3.4, "mean_absolute_difference_in_changes_between_members_as_percent_of_their_mean_size": 9.8}}}]}